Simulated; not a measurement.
{"reaction": "Mo(NH2)Cl4 + NH3 → Mo(NH2)2Cl3 + HCl", "what": "Protolysis in the gas: the NH2 of NH3 takes the place of Cl on Mo, and that leaves with its H.", "about": "One reaction of two uncharged molecules in the gas. The first is a precursor for atomic layer or chemical vapour deposition, a fragment of one or the product of its earlier exchanges, and the other a co-reactant, etchant, by-product or radical that it may meet. Such reactions run where doses overlap, and are only analogues of those on a surface. The reaction was listed by rule, so the same pair may react faster in another way, and its molecules may never have been made. Each is taken as a monomer, though some, such as BH3 and many of Al's, dimerise. Formulas show which atoms are joined, and no multiple bonds.", "method": {"program": "PySCF 2.15.1, in Gaussian basis sets with density fitting. Elements beyond Kr have scalar-relativistic core potentials, and lighter ones no relativity.", "search": "The learned potential OrbMol-v2 searched each molecule's shapes, conformers and spins. It sought the path from random guesses with the bonds half made, and by drawing the free molecules together, and followed each saddle down on both sides. Isomers of one complex are taken to interconvert freely.", "structures": "The lowest few forms of each molecule and the lowest path's saddles were relaxed in ωB97X-D3(BJ), in def2-TZVP with def2-SVP on C and H. So were that path's intermediates, and the reactants' complex and the deepest one where the potential binds them by over 34 kJ/mol, in one whole spin. That functional also gave the harmonic vibrations (by finite differences), the dipoles, the Mayer bond orders and the Hirshfeld charges, whose free atoms are spherical, spin-restricted Hartree–Fock ones.", "energies": "Single points on those structures in def2-TZVPD, with no counterpoise correction. ωB97M-V is the main method, and each molecule has the spin that is lowest in it. Open shells are unrestricted, and so is a singlet saddle, pair's complex or molecule with a partly filled d shell, where ωB97X-D3(BJ) finds that lower. Those states were tested for stability only in that functional, from which the others start. The d⁰ molecules of Cr, Ru and Os were tested too, unless a doubt says otherwise, but are taken as open shells only where all four functionals prefer that by 8 kJ/mol or more, since exact exchange favours it. Other singlet molecules are restricted and untested. r²SCAN has no exact exchange, and usually puts barriers too low. Spin–orbit coupling is left out, but for the levels of free O, OH and halogen atoms, which are from separate first-order PBE0 runs in our DFT code.", "CCSD(T)": "On restricted Hartree–Fock orbitals with a frozen core, in def2-TZVPP, plus MP2's change on going to def2-QZVPP. It isn't extrapolated to a complete basis. Transition metals' outer s and p shells, and the d shells of Ga to Br and In to I, are correlated in these valence bases with no counterpoise correction, which overbinds their saddles and complexes (by up to 26 kJ/mol, or 39%, in a few tests in MP2).", "thermal_terms": "Ideal gases at 1 bar, of rigid rotors with unscaled harmonic vibrations, each in one conformer. The entropy of modes under about 100 cm⁻¹ is damped by Grimme's formula. All the methods share these terms.", "rates": "Transition-state theory from the free reactants over each saddle, with Eckart's tunnelling. That is in series with their meeting, as hard spheres 5 Å across, and with the products' parting, by detailed balance with such a meeting (or for a single product, with its falling apart at kT/h). They're forward rates, in the limit of high pressure, with any complex in a steady state. An error of 10 kJ/mol changes one eightfold at 300 °C. The shared entropies' error can be tenfold too, and isn't in the spread."}, "known_errors": ["Against measurements on small molecules, ωB97M-V missed three of our five marks. Its reaction enthalpies are off by 7 kJ/mol on average (8%) in 27 cases with no transition metal, which passed, and by 20 (24%) in 14 with one, which missed. Its 16 rates of abstraction are off threefold on average, which passed. Its 12 other rates are off twentyfold, and their changes between like cases by 106%, which missed. The worst are its only two of transition metals: Ti(NMe2)4 with NH3 is ten million times too slow, for no known reason, and Fe(CO)4 with H2, which changes spin, 20,000 times too fast. Its 20 activation energies are off by 7 kJ/mol (42%), which missed. In that order CCSD(T), which lacks that Ti case, is off by 6%, 16%, elevenfold, eightfold and 21%. Four more cases have no calculated rate. Nearly all the rates are of silanes and germanes, and none is of Mo, W, Ru, Rh or Ir, nor of an exchange between centres, a silylation, an addition to an oxo or a transfer of O.", "In 47 random cases with a rate, most of them small, a separate search from other random starts gave one over ten times higher in 1 (2%), by 300,000 times, and over ten times lower in 2.", "DFT refines only the potential's lowest saddle for a stage, unless that fails. "], "molecules": {"Mo(NH2)Cl4": {"spin": "doublet", "reacting_bonds": ["Mo–Cl 2.30 Å, order 1.11"], "charges_e": ["Mo +0.70"], "dipole_D": 2.64, "symmetry_number": 2}, "NH3": {"spin": "singlet", "reacting_bonds": ["H–N 1.01 Å, order 1.00"], "dipole_D": 1.7, "symmetry_number": 3}, "Mo(NH2)2Cl3": {"spin": "doublet", "reacting_bonds": ["Mo–N 1.91 Å, order 1.25"], "charges_e": ["Mo +0.72"], "dipole_D": 2.09, "symmetry_number": 2}, "HCl": {"spin": "singlet", "reacting_bonds": ["H–Cl 1.28 Å, order 0.99"], "dipole_D": 1.26, "symmetry_number": 1}}, "reaction_enthalpy_at_298_K_kJ_mol": {"ωB97M-V": 10.3, "PW6B95-D3(BJ)": 21.2, "PBE0-D3(BJ)": 19.2, "r²SCAN-D4": 21.9, "CCSD(T)": 9.9, "range": "12.0 kJ/mol, 73% of their mean size", "signs": "agree"}, "of_which_zero_point_kJ_mol": -5.9, "reaction_entropy_at_298_K_J_mol_K": -10.7, "ωB97M-V_reaction_free_energy_at_1_bar_kJ_mol": {"100 °C": 14.1, "200 °C": 14.6, "300 °C": 14.9, "400 °C": 15.0}, "paths": [{"whole_spin": "doublet", "tries": 288, "path": "The lowest found. A lower one may exist.", "stages": [{"saddle_between": "the reactants' complex and the products' complex, by descents in DFT", "imaginary_mode_cm-1": "187i", "enthalpy_over_the_free_reactants_at_298_K_kJ_mol": {"ωB97M-V": 23.1, "PW6B95-D3(BJ)": 30.4, "PBE0-D3(BJ)": 20.8, "r²SCAN-D4": 21.3, "CCSD(T)": 25.6, "range": "9.6 kJ/mol, 40% of their mean size", "signs": "agree"}, "of_which_zero_point_kJ_mol": -2.5, "entropy_at_298_K_J_mol_K": -155.6, "parting": ["Mo–Cl 3.10 Å, order 0.27", "H–N 1.59 Å, order 0.15"], "forming": ["Mo–N 2.01 Å, order 0.92", "H–Cl 1.37 Å, order 0.77"], "charge_on_the_first_reactants_atoms_e": -0.01, "spin_on_them": 0.99, "structure_Å": "Mo 0.00 0.00 0.00; Cl 1.16 1.60 1.17; Cl 1.30 -1.75 0.47; Cl 2.08 0.03 -2.30; Cl -1.55 -1.08 -1.31; N -1.30 0.07 1.34; H -1.17 0.61 2.19; H -2.19 -0.40 1.26; N -0.23 1.48 -1.34; H -0.04 2.43 -1.04; H -1.04 1.44 -1.96; H 1.04 0.90 -2.11"}], "lowest_complexes_found": [{"what": "the reactants' complex", "enthalpy_over_the_free_reactants_at_298_K_kJ_mol": {"ωB97M-V": -94.8, "PW6B95-D3(BJ)": -89.4, "PBE0-D3(BJ)": -92.4, "r²SCAN-D4": -90.1, "range": "5.4 kJ/mol, 6% of their mean size", "signs": "agree"}, "entropy_at_298_K_J_mol_K": -144.6, "parting": ["Mo–Cl 2.30 Å, order 1.05", "H–N 1.02 Å, order 0.96"], "forming": ["Mo–N 2.31 Å, order 0.43", "H–Cl 2.66 Å, order 0.00"], "charge_on_the_first_reactants_atoms_e": -0.21, "spin_on_them": 0.98}]}], "rates": {"°C": [100, 200, 300, 400], "log10_rate_constant_cm3_per_molecule_and_s": {"ωB97M-V": [-17.8, -16.9, -16.3, -15.9], "PW6B95-D3(BJ)": [-18.8, -17.7, -17.0, -16.4], "PBE0-D3(BJ)": [-17.5, -16.7, -16.1, -15.7], "r²SCAN-D4": [-17.5, -16.7, -16.1, -15.7], "CCSD(T)": [-18.1, -17.2, -16.5, -16.1], "range": [1.3, 1.0, 0.9, 0.7]}, "ωB97M-V_log10_chance_per_collision": [-8.5, -7.7, -7.1, -6.7], "ωB97M-V_limited_at_300_°C_by": "a saddle", "ωB97M-V_tunnelling_factor_at_the_highest_saddle": [1.0, 1.0, 1.0, 1.0]}, "run_times": ["search over shapes, conformers and spins, with the learned potential OrbMol-v2, 4 runs (2 to 10 atoms): 10 to 38 s each on 4 vCPUs (AMD EPYC, Intel Xeon).", "ωB97X-D3(BJ) relaxations and vibrations, and single points in four functionals, in PySCF (8 atoms): 1,923 s on 16 vCPUs (AMD EPYC).", "ωB97X-D3(BJ) relaxations and vibrations, and single points in four functionals, in PySCF, 2 runs (2 to 4 atoms): 8 to 16 s each on 4 vCPUs (AMD EPYC).", "ωB97X-D3(BJ) relaxations and vibrations, and single points in four functionals, in PySCF (10 atoms): 2,792 s on 8 vCPUs (AMD EPYC).", "search for a reaction's path, with the learned potential OrbMol-v2, 2 runs (12 atoms): 589 to 863 s each on 16 vCPUs (AMD EPYC).", "ωB97X-D3(BJ) saddle search and vibrations, and single points in four functionals, in PySCF (12 atoms): 4,327 s on 8 vCPUs (AMD EPYC).", "ωB97X-D3(BJ) relaxation of a complex, its vibrations, and single points in four functionals, in PySCF (12 atoms): 1,363 s on 8 vCPUs (AMD EPYC).", "CCSD(T) in a triple-zeta basis, and MP2 in that and a quadruple-zeta one, in PySCF (12 atoms): 15,878 s on 32 vCPUs (AMD EPYC).", "CCSD(T) in a triple-zeta basis, and MP2 in that and a quadruple-zeta one, in PySCF, 2 runs (8 to 10 atoms): 5,828 to 7,662 s each on 16 vCPUs (AMD EPYC, Intel Xeon).", "CCSD(T) in a triple-zeta basis, and MP2 in that and a quadruple-zeta one, in PySCF, 2 runs (2 to 4 atoms): 4 to 8 s each on 4 vCPUs (AMD EPYC)."]}